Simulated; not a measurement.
{"formula": "Rh3PtSn4", "space_group": "Pm", "property": "electric field gradients and quadrupole couplings", "method": {"name": "r²SCAN", "program": "dft", "known_error": "These runs use's own PAW data, which differ from the ground state's."}, "notes": ["The gradients are for atoms at rest. Vzz is the tensor's principal value of largest size. A site's number counts its element's sites in the structure's order.", "Spin–orbit coupling is left out, which can move the gradients at and beside Pt and Sn. In our tests it moved some heavy elements' by next to nothing, and Bi's in Bi₂Se₃ by over half.", "We haven't compared a gradient at Pt with measurement, so the known error doesn't cover it."], "caution": "Some of these results are doubtful; see the notes after them.", "values": {"sites": {"Rh1": {"Vzz_1e21_V_per_m2": -8.21, "asymmetry": 0.33}, "Rh2": {"Vzz_1e21_V_per_m2": -8.67, "asymmetry": 0.27}, "Rh3": {"Vzz_1e21_V_per_m2": -5.39, "asymmetry": 0.5}, "Pt": {"Vzz_1e21_V_per_m2": -22.9, "asymmetry": 0.06, "Vzz_axis": "along a (towards a neighbouring Rh)"}, "Sn1": {"Vzz_1e21_V_per_m2": -4.81, "asymmetry": 0.98}, "Sn2": {"Vzz_1e21_V_per_m2": 7.01, "asymmetry": 0.96}, "Sn3": {"Vzz_1e21_V_per_m2": 7.6, "asymmetry": 0.47}, "Sn4": {"Vzz_1e21_V_per_m2": 11.1, "asymmetry": 0.29}}}, "structure": {"cell": {"a": 5.746, "b": 3.975, "c": 6.667, "beta": 90.17}, "sites": [["Rh", "1a", 0, 0, 0], ["Rh", "1a", 0.4993, 0, 0.0609], ["Rh", "1b", 0.0119, 0.5, 0.5654], ["Pt", "1b", 0.515, 0.5, 0.5042], ["Sn", "1a", 0.2921, 0, 0.6985], ["Sn", "1a", 0.8029, 0, 0.3651], ["Sn", "1b", 0.2167, 0.5, 0.1909], ["Sn", "1b", 0.7205, 0.5, 0.8786]], "relaxed_in": "r²SCAN", "starting_structure": "a guess, made by putting other elements into another crystal's structure, and relaxing or resizing it with learned potentials"}, "ground_state": {"method": "r²SCAN", "program": "dft", "energy_above_hull_meV_per_atom": 0, "magnetic_order": "none"}, "notes_on_the_results": {"notes": ["By Löwdin's projections in the DFT code, Pt's d orbitals hold 9.05 electrons, and dxy + dx²−y² − (dxz + dyz)/2 − dz² is +0.07, with z along the axis of Vzz. These counts move charge from anions to cations, so they compare only between sites with like neighbours, and to about 0.03 electron. A positive imbalance makes Vzz more positive, but uneven p orbitals, which aren't counted, often outweigh it.", "The gradient at Pt is what is left of large parts that cancel.", "At Rh1, Rh2, Rh3, Sn1, Sn2, Sn3 and Sn4, a coarser mesh of k-points may change the gradient by up to a quarter, or by 0.04 × 10²¹ V/m² where it is small.", "Where the asymmetry is near 1, Vzz's sign and axis say little."]}, "run_times": {"this_property": ["r²SCAN single point with electric field gradients (8 atoms, 2,520 k-points): 55 s on 16 vCPUs (Intel Xeon).", "r²SCAN single point with electric field gradients on a coarser k-mesh as a check (8 atoms, 1,210 k-points): 1.9 min on 4 vCPUs (Intel Xeon).", "r²SCAN single point (8 atoms, 560 k-points): 24 s on 16 vCPUs (AMD EPYC).", "Together these used 29 vCPU-minutes."]}}